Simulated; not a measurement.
{"reaction": "Ru(cyclo[CHCHCHCHN])(EtCp) + SiF(OSiH3)3 → Ru(EtCp)F + Si(OSiH3)3(cyclo[NCHCHCHCH])", "site": "SiF(OSiH3)3 stands for a fluoride. The surface is silica.", "what": "Exchange. It breaks Ru–N and Si–F, and makes Ru–F and Si–N.", "abbreviations": {"EtCp": "ethylcyclopentadienyl, C7H9"}, "about": "In area-selective deposition, unwanted growth often starts at a few sites or flaws of the surface that should stay bare. This is one first reaction at such a site, of a precursor, a fragment of one, an inhibitor, a co-reactant or a by-product. The second reactant is a small molecule that stands for one site of a surface, and its other groups only cap the bonds that would go on into the solid. It's free in the gas, so it lacks the solid's stiffness, crowding and neighbouring sites, and a cap that bends round and binds can set a value or a trend. Each molecule is taken as a monomer, though some dimerise, as many of Al's do. The entropies and rates are those of two free molecules, so they don't give a chance of sticking to a surface. The reaction was listed by rule, so the same pair may react faster in another way, and its molecules may never have been made. A complex may be held by a cap, and needn't be the lowest. Formulas show which atoms were joined at the start, and no multiple bonds.", "method": {"program": "PySCF 2.15.1, in Gaussian basis sets with density fitting. Elements beyond Kr have scalar-relativistic core potentials, and lighter ones no relativity.", "search": "The learned potential OrbMol-v2 searched each molecule's shapes, conformers and spins. It sought the path from random guesses with the bonds half made, and by drawing the free molecules together, and followed each saddle down on both sides. Isomers of one complex are taken to interconvert freely.", "structures": "The lowest few forms of each molecule and the lowest path's saddles were relaxed in ωB97X-D3(BJ), in def2-TZVP with def2-SVP on C and H. So were that path's intermediates, and the reactants' complex and the deepest one where the potential binds them by over 34 kJ/mol, in one whole spin. That functional also gave the harmonic vibrations (by finite differences), the dipoles, the Mayer bond orders and the Hirshfeld charges, whose free atoms are spherical, spin-restricted Hartree–Fock ones.", "energies": "Single points on those structures in def2-TZVPD, with no counterpoise correction. ωB97M-V is the main method, and each molecule has the spin that is lowest in it. Open shells are unrestricted, and so is a singlet saddle, pair's complex or molecule with a partly filled d shell, where ωB97X-D3(BJ) finds that lower. Those states were tested for stability only in that functional, from which the others start. The d⁰ molecules of Cr, Ru and Os were tested too, unless a doubt says otherwise, but are taken as open shells only where all four functionals prefer that by 8 kJ/mol or more, since exact exchange favours it. Other singlet molecules are restricted and untested. r²SCAN has no exact exchange, and usually puts barriers too low. Spin–orbit coupling is left out, but for the levels of free O, OH and halogen atoms, which are from separate first-order PBE0 runs in our DFT code.", "thermal_terms": "Ideal gases at 1 bar, of rigid rotors with unscaled harmonic vibrations, each in one conformer. The entropy of modes under about 100 cm⁻¹ is damped by Grimme's formula. All the methods share these terms.", "rates": "Transition-state theory from the free reactants over each saddle, with Eckart's tunnelling. That is in series with their meeting, as hard spheres 5 Å across, and with the products' parting, by detailed balance with such a meeting (or for a single product, with its falling apart at kT/h). They're forward rates, in the limit of high pressure, with any complex in a steady state. An error of 10 kJ/mol changes one eightfold at 300 °C. The shared entropies' error can be tenfold too, and isn't in the spread."}, "known_errors": ["Against measurements on small molecules, ωB97M-V missed three of our five marks. Its reaction enthalpies are off by 7 kJ/mol on average (8%) in 27 cases with no transition metal, which passed, and by 20 (24%) in 14 with one, which missed. Its 16 rates of abstraction are off threefold on average, which passed. Its 12 other rates are off twentyfold, and their changes between like cases by 106%, which missed. The worst are its only two of transition metals: Ti(NMe2)4 with NH3 is ten million times too slow, for no known reason, and Fe(CO)4 with H2, which changes spin, 20,000 times too fast. Its 20 activation energies are off by 7 kJ/mol (42%), which missed. In that order CCSD(T), which lacks that Ti case, is off by 6%, 16%, elevenfold, eightfold and 21%. Four more cases have no calculated rate. Nearly all the rates are of silanes and germanes, and none is of Mo, W, Ru, Rh or Ir, nor of an exchange between centres, a silylation, an addition to an oxo or a transfer of O.", "In 47 random cases with a rate, most of them small, a separate search from other random starts gave one over ten times higher in 1 (2%), by 300,000 times, and over ten times lower in 2.", "DFT refines only the potential's lowest saddle for a stage, unless that fails. ", "No site's model was checked against a measurement on a surface. So a small difference between two sites may be chance."], "molecules": {"Ru(cyclo[CHCHCHCHN])(EtCp)": {"spin": "singlet", "reacting_bonds": ["Ru–N 2.18 Å, order 0.42"], "charges_e": ["Ru +0.31"], "dipole_D": 1.69, "symmetry_number": 1}, "SiF(OSiH3)3": {"spin": "singlet", "reacting_bonds": ["Si–F 1.58 Å, order 1.22"], "charges_e": ["Si +0.63"], "dipole_D": 2.32, "symmetry_number": 3}, "Ru(EtCp)F": {"spin": "singlet", "reacting_bonds": ["Ru–F 1.91 Å, order 0.64"], "charges_e": ["Ru +0.38"], "dipole_D": 3.75, "symmetry_number": 1}, "Si(OSiH3)3(cyclo[NCHCHCHCH])": {"spin": "singlet", "reacting_bonds": ["Si–N 1.74 Å, order 1.03"], "charges_e": ["Si +0.61"], "dipole_D": 0.4, "symmetry_number": 1}}, "reaction_enthalpy_at_298_K_kJ_mol": {"ωB97M-V": 237.4, "PW6B95-D3(BJ)": 240.0, "PBE0-D3(BJ)": 232.3, "r²SCAN-D4": 224.2, "range": "15.8 kJ/mol, 7% of their mean size", "signs": "agree"}, "of_which_zero_point_kJ_mol": -4.0, "reaction_entropy_at_298_K_J_mol_K": 38.4, "ωB97M-V_reaction_free_energy_at_1_bar_kJ_mol": {"100 °C": 223.8, "200 °C": 221.2, "300 °C": 218.7, "400 °C": 216.4}, "paths": [{"whole_spin": "singlet", "tries": 76, "path": "The lowest found. A lower one may exist.", "stages": [{"no_barrier": "On the potential the free products can fall together into the reactants' complex with no barrier. ωB97X-D3(BJ) single points at 25 places on that approach, from +6 to -280 kJ/mol over those molecules in their lowest spins, show none over 4 kJ/mol, though one between two of them wouldn't show, and that functional and basis tend to bind more than ωB97M-V does."}], "lowest_complexes_found": [{"what": "the reactants' complex", "enthalpy_over_the_free_reactants_at_298_K_kJ_mol": {"ωB97M-V": -37.2, "PW6B95-D3(BJ)": -36.9, "PBE0-D3(BJ)": -34.8, "r²SCAN-D4": -35.3, "range": "2.4 kJ/mol, 7% of their mean size", "signs": "agree"}, "entropy_at_298_K_J_mol_K": -229.1, "parting": ["Ru–N 2.14 Å, order 0.34", "Si–F 1.63 Å, order 0.99"], "forming": ["Ru–F 3.70 Å, order 0.00", "Si–N 2.01 Å, order 0.63"], "charge_on_the_first_reactants_atoms_e": 0.33}]}], "rates": {"no_saddle": "The methods enter only by the reaction's free energy, so their agreement says nothing of the rate's error.", "°C": [100, 200, 300, 400], "log10_rate_constant_cm3_per_molecule_and_s": {"ωB97M-V": [-41.0, -34.0, -29.5, -26.3], "PW6B95-D3(BJ)": [-41.4, -34.3, -29.8, -26.6], "PBE0-D3(BJ)": [-40.3, -33.5, -29.1, -26.0], "r²SCAN-D4": [-39.2, -32.6, -28.3, -25.3], "range": [2.2, 1.7, 1.5, 1.3]}, "ωB97M-V_log10_chance_per_collision": [-31.3, -24.4, -19.9, -16.8], "ωB97M-V_limited_at_300_°C_by": "the products' parting, so this is only a ceiling, and the need to line up can make the real rate far lower"}, "run_times": ["search over shapes, conformers and spins, with the learned potential OrbMol-v2, 2 runs (25 to 26 atoms): 154 to 200 s each on 16 vCPUs (AMD EPYC).", "ωB97X-D3(BJ) relaxations and vibrations, and single points in four functionals, in PySCF (26 atoms): 8,035 s on 8 vCPUs (AMD EPYC).", "search over shapes, conformers and spins, with the learned potential OrbMol-v2, 2 runs (17 to 18 atoms): 45 to 153 s each on 4 vCPUs (AMD EPYC, Intel Xeon).", "ωB97X-D3(BJ) relaxations and vibrations, and single points in four functionals, in PySCF, 3 runs (17 to 25 atoms): 857 to 5,003 s each on 16 vCPUs (AMD EPYC, Intel Xeon).", "search for a reaction's path, with the learned potential OrbMol-v2 (43 atoms): 2,718 s on 16 vCPUs (AMD EPYC).", "ωB97X-D3(BJ) single points along a path, in PySCF (43 atoms): 7,536 s on 32 vCPUs (AMD EPYC).", "ωB97X-D3(BJ) relaxation of a complex, its vibrations, and single points in four functionals, in PySCF (43 atoms): 17,883 s on 32 vCPUs (AMD EPYC)."]}